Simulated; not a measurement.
{"formula": "LaCuAl5", "space_group": "P4/mmm", "property": "plasma frequency and Fermi velocity", "method": {"name": "r²SCAN", "program": "The DFT code and BoltzTraP2 26.3.1", "known_error": "In our tests on 28 metals, its plasma frequencies missed the measured ones by 13% in the median and were mostly too high, most of all in the magnets Fe and FeSn, at 1.7 and 2.6 times the measured."}, "notes": ["BoltzTraP2 interpolated the bands from 360 irreducible k-points. The sums over the Fermi surface are at 300 K, without spin–orbit coupling. The plasma frequency is Drude's, unscreened. All electrons are taken to have one mean free path λ, which isn't calculated. Correlations that make electrons heavier are left out."], "values": {"plasma_frequency_eV": 5.23, "rms_fermi_velocity_1e5_m_per_s": 7.83, "resistivity_times_mean_free_path_1e-16_ohm_m2": 15.6, "lowest_plasma_frequency_eV": 4.31, "highest_plasma_frequency_eV": 5.63, "resistivity_times_mean_free_path_along_best_axis_1e-16_ohm_m2": 14.0, "resistivity_times_mean_free_path_along_worst_axis_1e-16_ohm_m2": 20.3}, "structure": {"cell": {"a": 4.368, "c": 7.023}, "sites": [["La", "1a", 0, 0, 0], ["Cu", "1b", 0, 0, 0.5], ["Al", "1c", 0.5, 0.5, 0], ["Al", "4i", 0, 0.5, 0.3088]], "relaxed_in": "r²SCAN", "starting_structure": "a guess, made by putting other elements into a known structure and scaling its cell"}, "ground_state": {"method": "r²SCAN", "program": "dft", "energy_above_hull_meV_per_atom": 159, "magnetic_order": "none"}, "notes_on_the_results": {"notes": ["The plasma frequency is 5.63 eV in the ab plane and 4.31 along c, with a root mean square of 5.23. On their own k-mesh, these sums have 0.33 states per eV and atom at the Fermi level.", "The resistivity times λ is 14.0 × 10⁻¹⁶ Ω m² in the ab plane and 20.3 along c, with a harmonic mean of 15.6."]}, "run_times": {"this_property": ["r²SCAN single point with band energies, 2 runs (7 atoms, 384 k-points): 10 s (bands at 72 k-points) and 13 s (bands at 160 k-points) on 4 vCPUs (AMD EPYC).", "r²SCAN single point with band energies, 3 runs (7 atoms, 384 k-points): from 8 s to 10 s (both of those: bands at 320 k-points) on 16 vCPUs (AMD EPYC), summing to 26 s.", "BoltzTraP2, band interpolation and Boltzmann transport, 3 runs (7 atoms): from 9 s (4 bands, 72 irreducible k-points) to 10 s (5 bands, 360 irreducible k-points) on 4 vCPUs (AMD EPYC), summing to 28 s.", "Together these used 10 vCPU-minutes."]}}